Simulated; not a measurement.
{"material": "Pnma ZrGe(010) on I4₁/amd TiO₂(101)", "family": "metals on semiconductors and insulators", "design": {"substrate": "TiO2 I4_1/amd", "film": "ZrGe", "fit": 1}, "method": "One abrupt interface between two stoichiometric slabs in vacuum, at 0 K, with the film strained to the substrate. Indices are on the axes of each space group's standard setting. Each crystal was relaxed beforehand in r²SCAN+rVV10 in VASP. The learned potential PET-MAD ranked its faces and endings, and with D3 chose the arrangement, and but for magnetic metals and some other magnets set the film's thinning and inner displacements and each slab's far face, which DFT holds as they are. r²SCAN+rVV10 in our DFT code (PAW, 480 eV, dipole correction) relaxed up to 6 Å on each side of the interface, and the same atoms of each slab alone, for up to three pairs of endings. The values are those of the pair with the highest work of separation less the cost of its two cuts, which is the potential's less what the bare slabs gain in DFT. Band edges are those of the unstrained bulk crystals in HSE06, plus any spin–orbit shift from r²SCAN in VASP, lined up by the atoms' potentials in each slab's middle, and followed to the interface along any field there.", "check_against_measurements": {"summary": "The barriers were compared with published measurements on 249 pairs, whatever face was measured and with a pair's two barriers related by its measured gap, and were 0.45 eV off for electrons and 0.53 for holes (root mean square), with the largest misses on wide gaps. Their differences between two substrates under one metal beat predicting none, though for electrons only narrowly without the gaps of over 5 eV, but those between two metals on one substrate didn't: they were 0.44 eV off against 0.38, though 70% of those measured at 0.2 eV or more had the right sign. The works were compared with those of 62 pairs, mostly from liquid drops on ceramics or glass and then raised by 28% (the median by which the solid metals' calculated surface energies exceed their liquids' measured surface tensions), and were 0.76 J/m² too high on average, most of all on nitrides, SiC and diamond, and their differences were worse than predicting none (1.04 against 0.54 J/m²). The dipole is unchecked. Where two metals' barriers were calculated to differ by 0.65 eV or more, the measured difference was typically a third of that, so a ranking of metals is the calculation's, and may not hold in real contacts. The 25 electron barriers that were calculated at 0.6 eV or less, with 1.5 eV or more for holes, were 0.5 eV too low on average. About a fifth of the library was added after this comparison: most of its magnets, ordered alloys and semimetals, every crystal of over 24 atoms, and those with Pr, Nd or a noble gas. Eleven electron barriers with those metals, seven of them Cr's, were then 0.77 eV off, or 0.43 without Cr on BN, which was 2.2 eV too low. Three more were stopped unfinished.", "properties": {"electron barrier": {"bar": "missed, with an error in a change of substrate of 0.63 eV, against a bar of 0.40 and 1.31 for predicting no change", "least_change_taken_as_resolved": "0.65 eV"}, "hole barrier": {"bar": "missed, with an error in a change of substrate of 0.80 eV, against a bar of 0.40 and 1.71 for predicting no change", "least_change_taken_as_resolved": "0.8 eV"}}, "failed": {"a barrier's change between two metals on one substrate": "an error of 0.44 eV, against a bar of 0.40 and 0.38 for predicting no change", "work of separation": "an error in a change of 1.04 J/m², against a bar of 0.45 and 0.54 for predicting no change"}}, "known_limit": "Against measurements of liquid metals on crystals with a gap, this method's works of separation did worse than predicting no change. They are those of ideal, clean faces, and can be many times the measured ones, above all on diamond, SiC and nitrides. Our DFT code often warns that a k-mesh, which is shifted off Γ, lacks the crystal's symmetry. For 107 bulk crystals with that warning, the HSE06 gaps were within 0.1 eV of VASP's. Its effect on the slabs is untested.", "warnings": ["Nothing tests how far the two crystals would react in time, or whether this interface could be grown. Other faces, endings or oxygen contents can give very different values."], "caution": "Some of these results are doubtful; see the notes after them.", "substrate": {"formula": "TiO2", "space_group": "I4_1/amd", "lattice_lengths_A": [3.785, 3.785, 9.516], "face": "(101)", "cells_in_the_ending": 1, "outer_planes_before_relaxing": "O, TiO at 0.8 Å, TiO at 1.5 Å, O at 2.3 Å", "on_the_relaxed_bare_face": "each element's outermost atom lies at a depth of 0.0 Å for O and 0.8 Å for Ti", "hse06_gap_eV": 3.59, "r2scan_rvv10_gap_without_spin_orbit_coupling_eV": 2.48, "spin_orbit_coupling_included": false, "bare_ionisation_energy_eV": 8.53, "bare_electron_affinity_eV": 4.94}, "film": {"formula": "ZrGe", "space_group": "Pnma", "lattice_lengths_A": [7.081, 3.903, 5.399], "face": "(010)", "cells_in_the_ending": 1, "outer_planes_before_relaxing": "Zr₂Ge₂, Zr₂Ge₂ at 2.0 Å", "on_the_relaxed_bare_face": "each element's outermost atom lies at a depth of 0.0 Å for Ge and 0.3 Å for Zr", "note": "The lattice lengths are the unstrained crystal's, and the bare levels the strained film's.", "bare_work_function_eV": 3.56}, "fit": "2 cells of ZrGe(010) on 4 of TiO₂(101), with [001] along [1-1-1], in 77.5 Å² and 192 atoms; the film is strained by +1.6% and −0.1% in the plane and −0.3% along its normal", "values": {"electron_barrier_eV": 0.16, "hole_barrier_eV": 3.43, "work_of_separation_J_per_m2": 1.51, "shortest_distance_across_A": 2.03, "interface_dipole_eV": -1.54}, "standard_errors": {"electron_barrier_eV": 0.2, "hole_barrier_eV": 0.2, "interface_dipole_eV": 0.2}, "definitions": {"electron_barrier_eV": "The substrate's conduction edge less the Fermi level.", "hole_barrier_eV": "The Fermi level less the substrate's valence edge.", "work_of_separation_J_per_m2": "The energy to part the interface into two relaxed slabs, with the film still strained.", "shortest_distance_across_A": "The shortest distance between an atom of the substrate and one of the film.", "interface_dipole_eV": "How far joining raises the film's levels against the substrate's, from where a common vacuum level puts them.", "standard_errors": "Rough allowances for tied endings, a field in a slab, charge in r²SCAN's bands or a semimetal's gap on the k-mesh. They aren't statistical, and leave out the method's own error."}, "search": ["the learned potential PET-MAD, with D3's dispersion, relaxed 32 placings of 2 pairs of endings, and has a work of separation of 1.69 J/m² for this one", "TiO₂ ends, before relaxing and in one cell of its face, in O, TiO at 0.8 Å, TiO at 1.5 Å, O at 2.3 Å", "ZrGe ends, before relaxing and in one cell of its face, in Zr₂Ge₂, Zr₂Ge₂ at 2.0 Å"], "other_endings": ["in the same DFT with ZrGe ending in ZrGe, Zr₂Ge₂ at 2.0 Å (the cut goes through a plane of Zr₂Ge₂, and leaves it partly filled, with ZrGe), which ranks 0.38 J/m² behind: electron barrier 0.06 eV, hole barrier 3.53 eV, dipole −1.23 eV and work of separation 1.29 J/m², with a bare work function of 3.77 eV for ZrGe and Zr–O nearest across (its joined cell's furthest atom, of Ge, moved 2.22 Å; less sure, for charge in r²SCAN's own bands and a rearranged joined cell)"], "bonding": "shortest distance across 2.03 Å (Zr–O, the film's atom first); contacts within 1.17 times their covalent radii and 0.7 Å of both atoms' shortest: Zr–O 7.7 per nm² at 2.03–2.35 Å, Ge–Ti 5.2 per nm² at 2.64–3.23 Å", "structure": {"cell_A": [[1.893, 5.121, 0.0], [-13.249, 5.121, 0.0], [0.0, 0.0, 44.8]], "symbols": "O Ti O O Ti O O Ti O O Ti O O Ti O O Ti O O Ti O O Ti O O Ti O O Ti O O Ti O O Ti O O Ti O O Ti O O Ti O O Ti O O Ti O O Ti O O Ti O O Ti O O Ti O O Ti O O Ti O O Ti O O Ti O O Ti O O Ti O O Ti O O Ti O O Ti O O Ti O O Ti O O Ti O O Ti O O Ti O O Ti O O Ti O O Ti O O Ti O O Ti O O Ti O O Ti O O Ti O O Ti O O Ti O O Ti O O Ti O O Ti O Zr Zr Ge Ge Zr Zr Ge Ge Zr Zr Ge Ge Zr Zr Ge Ge Zr Zr Ge Ge Zr Zr Ge Ge Zr Zr Ge Ge Zr Zr Ge Ge Zr Zr Ge Ge Zr Zr Ge Ge Zr Zr Ge Ge Zr Zr Ge Ge", "substrate_atoms": 144, "positions_from_the_learned_potential_A": [[-9.47, 6.07, 6.6], [-9.47, 7.68, 7.46], [-7.57, 8.18, 7.23], [-11.36, 4.52, 8.01], [-9.47, 4.89, 8.02], [-9.47, 6.75, 8.96], [-9.46, 4.5, 10.06], [-9.46, 6.26, 10.86], [-7.57, 6.66, 10.99], [-9.46, 8.14, 11.54], [-7.57, 8.51, 11.69], [-9.46, 5.23, 12.42], [-7.57, 8.17, 13.59], [-9.46, 4.9, 14.33], [-7.57, 5.26, 14.47], [-9.46, 6.74, 15.06], [-7.57, 7.11, 15.2], [-9.46, 3.83, 15.94], [-7.57, 6.77, 17.11], [-7.57, 8.62, 17.84], [-9.46, 8.99, 17.99], [-9.46, 5.34, 18.58], [-7.57, 5.71, 18.72], [-7.57, 7.55, 19.45], [-7.57, 5.38, 20.63], [-7.57, 7.22, 21.36], [-9.46, 7.59, 21.52], [-9.46, 3.93, 22.1], [-9.47, 9.45, 22.19], [-7.61, 6.11, 22.99], [-9.52, 9.16, 24.18], [-7.67, 5.72, 24.87], [-9.51, 6.31, 24.97], [-7.6, 7.55, 25.69], [-9.4, 8.16, 25.78], [-11.41, 4.99, 26.48], [-5.68, 6.07, 6.6], [-5.68, 7.68, 7.46], [-5.68, 3.06, 7.23], [-7.57, 4.52, 8.01], [-5.69, 4.89, 8.02], [-5.68, 6.75, 8.96], [-5.68, 4.5, 10.06], [-5.67, 6.26, 10.86], [-3.79, 6.66, 10.99], [-7.57, 3.02, 11.54], [-5.68, 3.39, 11.69], [-5.68, 5.23, 12.42], [-5.68, 3.05, 13.59], [-5.68, 4.9, 14.33], [-3.79, 5.26, 14.47], [-5.68, 6.74, 15.06], [-3.79, 7.11, 15.2], [-5.68, 3.83, 15.94], [-3.79, 6.77, 17.11], [-5.68, 3.5, 17.84], [-7.57, 3.86, 17.99], [-5.68, 5.34, 18.58], [-3.79, 5.71, 18.72], [-5.68, 2.43, 19.45], [-3.79, 5.38, 20.63], [-3.79, 7.22, 21.36], [-5.68, 7.56, 21.53], [-5.67, 3.93, 22.1], [-7.57, 4.31, 22.17], [-3.81, 6.09, 23.02], [-7.59, 3.88, 24.11], [-3.8, 5.67, 24.89], [-5.74, 6.01, 25.02], [-5.72, 2.38, 25.71], [-5.71, 7.9, 25.59], [-7.85, 4.51, 26.48], [-0.0, 0.95, 6.6], [-0.0, 2.56, 7.46], [-11.36, 8.18, 7.23], [-0.0, 4.52, 8.01], [-11.36, 10.01, 8.02], [-0.0, 1.63, 8.96], [-11.36, 9.62, 10.06], [0.0, 1.14, 10.86], [-11.36, 6.66, 10.99], [-0.0, 3.02, 11.54], [-11.36, 8.51, 11.69], [-0.0, 0.11, 12.42], [-11.36, 8.17, 13.59], [-11.36, 10.02, 14.33], [-11.36, 5.26, 14.47], [-0.0, 1.62, 15.06], [-11.36, 7.11, 15.2], [-11.36, 8.95, 15.94], [-11.36, 6.77, 17.11], [-11.36, 8.62, 17.84], [0.0, 3.86, 17.99], [-0.0, 0.22, 18.58], [-11.36, 5.71, 18.72], [-11.36, 7.55, 19.45], [-11.36, 5.38, 20.63], [-11.36, 7.22, 21.36], [0.0, 2.47, 21.54], [-11.36, 9.07, 22.11], [0.0, 4.32, 22.2], [-11.33, 6.15, 22.93], [0.04, 4.04, 24.21], [-11.38, 5.9, 24.83], [0.03, 1.34, 24.87], [-11.31, 7.6, 26.08], [0.06, 3.06, 25.86], [0.24, 4.96, 26.54], [-1.9, 6.07, 6.6], [-3.79, 2.56, 7.46], [-1.89, 3.06, 7.23], [-3.79, 4.52, 8.01], [-1.9, 4.89, 8.02], [-3.79, 1.63, 8.96], [-1.89, 4.5, 10.06], [-1.89, 6.26, 10.86], [-1.89, 1.54, 10.99], [-3.79, 3.02, 11.54], [-1.89, 3.39, 11.69], [-1.89, 5.23, 12.42], [-1.89, 3.05, 13.59], [-1.89, 4.9, 14.33], [0.0, 5.26, 14.47], [-3.79, 1.62, 15.06], [-1.89, 1.99, 15.2], [-1.89, 3.83, 15.94], [-1.89, 1.65, 17.11], [-1.89, 3.5, 17.84], [-3.79, 3.86, 17.99], [-1.89, 5.34, 18.58], [0.0, 5.71, 18.72], [-1.89, 2.43, 19.45], [0.0, 5.38, 20.63], [-1.89, 2.1, 21.36], [-3.79, 2.44, 21.53], [-1.89, 3.95, 22.11], [-3.78, 4.31, 22.2], [-1.91, 1.04, 22.95], [-3.72, 3.83, 24.17], [-1.8, 0.75, 24.83], [-1.86, 6.1, 25.03], [-1.85, 2.45, 26.12], [-3.85, 2.78, 25.74], [-3.91, 4.55, 26.56], [-8.24, 6.85, 37.91], [-4.4, 7.04, 37.91], [-10.09, 4.61, 38.2], [-6.22, 4.85, 38.2], [-4.4, 3.97, 36.17], [-8.16, 4.01, 36.17], [-2.61, 6.09, 36.12], [-6.31, 6.34, 36.11], [-8.18, 6.96, 34.2], [-4.41, 6.91, 34.2], [-9.95, 4.84, 34.21], [-6.26, 4.56, 34.21], [-4.36, 4.01, 32.29], [-8.2, 4.05, 32.27], [-2.59, 6.13, 32.29], [-6.27, 6.4, 32.31], [-8.14, 6.89, 30.42], [-4.35, 7.0, 30.38], [-10.05, 4.88, 30.22], [-6.26, 4.64, 30.39], [-4.31, 4.27, 28.52], [-8.13, 4.11, 28.43], [-2.47, 6.48, 28.34], [-6.22, 6.45, 28.38], [-1.62, 4.29, 37.91], [-11.02, 9.6, 37.91], [-3.47, 2.05, 38.2], [0.4, 2.29, 38.2], [-11.02, 6.53, 36.17], [-1.54, 1.45, 36.17], [-9.24, 8.65, 36.12], [0.32, 3.78, 36.11], [-1.56, 4.4, 34.2], [-11.03, 9.47, 34.2], [-3.33, 2.28, 34.21], [0.36, 2.0, 34.21], [-11.05, 6.5, 32.26], [-1.54, 1.45, 32.28], [-9.26, 8.62, 32.27], [0.3, 3.79, 32.24], [-1.55, 4.51, 30.31], [-11.05, 9.33, 30.28], [-3.22, 2.36, 30.29], [0.32, 1.84, 30.28], [-11.24, 6.44, 28.05], [-1.58, 1.35, 28.08], [-9.18, 8.36, 28.44], [0.22, 3.56, 28.47]], "relaxed_positions_A": [[-9.47, 6.07, 6.6], [-9.47, 7.68, 7.46], [-7.57, 8.18, 7.23], [-11.36, 4.52, 8.01], [-9.47, 4.89, 8.02], [-9.47, 6.75, 8.96], [-9.46, 4.5, 10.06], [-9.46, 6.26, 10.86], [-7.57, 6.66, 10.99], [-9.46, 8.14, 11.54], [-7.57, 8.51, 11.69], [-9.46, 5.23, 12.42], [-7.57, 8.17, 13.59], [-9.46, 4.9, 14.33], [-7.57, 5.26, 14.47], [-9.46, 6.74, 15.06], [-7.57, 7.11, 15.2], [-9.46, 3.83, 15.94], [-7.57, 6.77, 17.11], [-7.57, 8.62, 17.84], [-9.46, 8.99, 17.99], [-9.46, 5.34, 18.58], [-7.57, 5.71, 18.72], [-7.57, 7.55, 19.45], [-7.57, 5.38, 20.63], [-7.57, 7.22, 21.36], [-9.47, 7.6, 21.51], [-9.47, 3.93, 22.12], [-9.46, 9.43, 22.21], [-7.62, 6.12, 22.99], [-9.51, 9.17, 24.2], [-7.67, 5.73, 24.87], [-9.52, 6.27, 25.06], [-7.6, 7.58, 25.65], [-9.4, 8.16, 25.8], [-11.54, 4.99, 26.48], [-5.68, 6.07, 6.6], [-5.68, 7.68, 7.46], [-5.68, 3.06, 7.23], [-7.57, 4.52, 8.01], [-5.69, 4.89, 8.02], [-5.68, 6.75, 8.96], [-5.68, 4.5, 10.06], [-5.67, 6.26, 10.86], [-3.79, 6.66, 10.99], [-7.57, 3.02, 11.54], [-5.68, 3.39, 11.69], [-5.68, 5.23, 12.42], [-5.68, 3.05, 13.59], [-5.68, 4.9, 14.33], [-3.79, 5.26, 14.47], [-5.68, 6.74, 15.06], [-3.79, 7.11, 15.2], [-5.68, 3.83, 15.94], [-3.79, 6.77, 17.11], [-5.68, 3.5, 17.84], [-7.57, 3.86, 17.99], [-5.68, 5.34, 18.58], [-3.79, 5.71, 18.72], [-5.68, 2.43, 19.45], [-3.79, 5.38, 20.63], [-3.79, 7.22, 21.36], [-5.68, 7.57, 21.52], [-5.67, 3.93, 22.11], [-7.57, 4.31, 22.18], [-3.8, 6.1, 23.02], [-7.56, 3.9, 24.1], [-3.82, 5.69, 24.89], [-5.74, 6.02, 25.05], [-5.72, 2.4, 25.7], [-5.71, 7.92, 25.58], [-7.84, 4.52, 26.48], [-0.0, 0.95, 6.6], [-0.0, 2.56, 7.46], [-11.36, 8.18, 7.23], [-0.0, 4.52, 8.01], [-11.36, 10.01, 8.02], [-0.0, 1.63, 8.96], [-11.36, 9.62, 10.06], [0.0, 1.14, 10.86], [-11.36, 6.66, 10.99], [0.0, 3.02, 11.54], [-11.36, 8.51, 11.69], [0.0, 0.11, 12.42], [-11.36, 8.17, 13.59], [-11.36, 10.02, 14.33], [-11.36, 5.26, 14.47], [0.0, 1.62, 15.06], [-11.36, 7.11, 15.2], [-11.36, 8.95, 15.94], [-11.36, 6.77, 17.11], [-11.36, 8.62, 17.84], [0.0, 3.86, 17.99], [0.0, 0.22, 18.58], [-11.36, 5.71, 18.72], [-11.36, 7.55, 19.45], [-11.36, 5.38, 20.63], [-11.36, 7.22, 21.36], [0.0, 2.47, 21.53], [-11.36, 9.07, 22.12], [-0.0, 4.32, 22.21], [-11.32, 6.16, 22.94], [0.02, 4.04, 24.22], [-11.39, 5.9, 24.82], [0.02, 1.34, 24.88], [-11.33, 7.61, 26.06], [0.05, 3.06, 25.85], [0.25, 4.96, 26.52], [-1.9, 6.07, 6.6], [-3.79, 2.56, 7.46], [-1.89, 3.06, 7.23], [-3.79, 4.52, 8.01], [-1.9, 4.89, 8.02], [-3.79, 1.63, 8.96], [-1.89, 4.5, 10.06], [-1.89, 6.26, 10.86], [-1.89, 1.54, 10.99], [-3.79, 3.02, 11.54], [-1.89, 3.39, 11.69], [-1.89, 5.23, 12.42], [-1.89, 3.05, 13.59], [-1.89, 4.9, 14.33], [0.0, 5.26, 14.47], [-3.79, 1.62, 15.06], [-1.89, 1.99, 15.2], [-1.89, 3.83, 15.94], [-1.89, 1.65, 17.11], [-1.89, 3.5, 17.84], [-3.79, 3.86, 17.99], [-1.89, 5.34, 18.58], [0.0, 5.71, 18.72], [-1.89, 2.43, 19.45], [0.0, 5.38, 20.63], [-1.89, 2.1, 21.36], [-3.79, 2.46, 21.52], [-1.89, 3.94, 22.11], [-3.78, 4.31, 22.2], [-1.92, 1.04, 22.96], [-3.72, 3.85, 24.17], [-1.82, 0.75, 24.83], [-1.87, 6.11, 25.07], [-1.86, 2.45, 26.1], [-3.84, 2.8, 25.71], [-3.91, 4.54, 26.56], [-8.23, 6.86, 37.96], [-4.38, 7.05, 37.96], [-10.07, 4.61, 38.25], [-6.21, 4.85, 38.25], [-4.38, 3.98, 36.23], [-8.15, 4.02, 36.22], [-2.6, 6.1, 36.17], [-6.29, 6.35, 36.16], [-8.17, 6.96, 34.25], [-4.39, 6.91, 34.25], [-9.93, 4.85, 34.26], [-6.24, 4.56, 34.26], [-4.35, 4.02, 32.34], [-8.18, 4.04, 32.3], [-2.57, 6.13, 32.32], [-6.26, 6.38, 32.35], [-8.13, 6.89, 30.45], [-4.34, 7.02, 30.42], [-10.03, 4.83, 30.27], [-6.22, 4.67, 30.41], [-4.28, 4.24, 28.53], [-8.09, 4.1, 28.45], [-2.48, 6.45, 28.4], [-6.2, 6.42, 28.4], [-1.6, 4.3, 37.96], [-11.01, 9.61, 37.96], [-3.45, 2.05, 38.25], [0.42, 2.29, 38.25], [-11.01, 6.54, 36.23], [-1.52, 1.46, 36.22], [-9.22, 8.66, 36.17], [0.34, 3.79, 36.16], [-1.54, 4.4, 34.25], [-11.02, 9.47, 34.25], [-3.31, 2.29, 34.26], [0.38, 2.0, 34.26], [-11.04, 6.49, 32.29], [-1.51, 1.42, 32.34], [-9.25, 8.62, 32.3], [0.32, 3.75, 32.29], [-1.52, 4.46, 30.38], [-11.04, 9.28, 30.31], [-3.22, 2.34, 30.35], [0.32, 1.8, 30.3], [-11.22, 6.37, 28.05], [-1.6, 1.3, 28.08], [-9.16, 8.31, 28.43], [0.23, 3.48, 28.51]], "largest_force_eV_per_A": 0.075}, "notes_on_the_results": {"warnings": ["The Fermi level has reached r²SCAN's own conduction band, whose carriers hold it back, so the barriers are less sure. The edges are read just behind the relaxed atoms."]}, "run_times": ["structure search with the learned potential PET-MAD and D3 (192 atoms): 346 s on 16 vCPUs (Intel Xeon).", "r²SCAN+rVV10 potentials and edges of a bulk crystal in our DFT code (6 atoms): 7 s on 16 vCPUs (Intel Xeon).", "HSE06 band edges of a bulk crystal in our DFT code (6 atoms): 8 s on 16 vCPUs (AMD EPYC).", "r²SCAN+rVV10 relaxation of a slab in our DFT code, 5 runs (48 to 192 atoms): 94 to 1,025 s each on 16 vCPUs (Intel Xeon).", "r²SCAN+rVV10 single point of a slab in our DFT code, 5 runs (48 to 192 atoms): 50 to 417 s each on 16 vCPUs (Intel Xeon)."]}